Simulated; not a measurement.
{"property": "nucleation of a metal on a surface: a small cluster, flat against heaped", "metal": "Nb", "atoms": 2, "substrate": "Ru(0001), with a full layer of H in fcc hollows", "series": ["Nb clusters on Ru(0001), with a full layer of H in fcc hollows, by the number of atoms", "Clusters of 2 atoms on Ru(0001), with a full layer of H in fcc hollows, by the metal", "Clusters of 2 Nb atoms, by the substrate"], "slab": "The slab was cut from the bulk crystal, with 4 atomic layers. The lowest 2 are held at the bulk's places. Its cell has 80 atoms.", "method": "Plane-wave PAW DFT, with a dipole correction, a 3×3 k-mesh and 0.15 eV of Gaussian smearing, from which the energies are extrapolated to none. r²SCAN+rVV10 (cutoff 510 eV) chose the structures. RPBE (510 eV) and PBEsol (510 eV) relaxed those again wherever they give a value, with no wider search. All are on r²SCAN+rVV10's lattice. In the DFT code each final energy had a search for lower electronic states with collinear spins, which doesn't try every magnetic order. There is no spin–orbit, zero-point or thermal term, and no vibrations were calculated. The free atom is in each method's lowest state, which needn't be the real atom's.", "search": "The learned potentials PET-MAD-S v1.6.0 and PET-OMat-S v1.0.0 (with D3) and a third one relaxed 350 random, grown and altered starts, and any that split or came within 4.3 Å of its periodic image was dropped. r²SCAN+rVV10 at 450 eV on a 2×2 k-mesh shifted off Γ began to relax 8 of their low structures, and went on with 4, of which 3 had the full settings. A potential also chose some of the relaxations' steps, but every structure here ends on DFT's own forces (at most 0.06 eV/Å, or 0.08 in the other relaxed methods).", "definitions": "A cluster is heaped if an atom sits on top of others, or stands over 1.2 Å above one and clearly further from the slab, so an upright one counts. Any other is called flat, and can be tilted, puckered or even three-dimensional. Either may be a saddle. One under which a bond of the slab has parted counts apart, as reacted. Reactions, alloying and defects weren't searched for. But for their difference, the energies are of the lower of flat and heaped, and a positive binding is a gain.", "known_errors": "This method missed our own marks against measurements. In r²SCAN+rVV10, dimers' binding on metals had a median error of 47% (0.09 eV; always guessing the measured median gives 34%), too strong in 6 of 14, with the right sign in 10 of 11 changes over 0.1 eV. Lone atoms' binding, nearly all on metals, had a median error of 26% (0.53 eV; always guessing the measured median gives 15%), too strong in 21 of 26, with the right sign in 48 of 62 changes over 0.1 eV. Whether the flat cluster of six is the lower gave the observed wetting in 50 of 59 pairs, and wrongly said 'wets' in 9 and 'does not wet' in 0, while guessing that metals alone are wetted gets 50. No nitride, silica or passivated face was among these. A search of twice the effort from another seed, on 25 random pairs of this sort, ended over 0.1 eV lower for 8 of 129 structures and as much higher for 1 (by at most 1.2 eV, or 11% of that one's binding against free atoms). It found 6 forms that the first hadn't, and missed 3. With a denser mesh (and a metal one layer thicker) or a wider sheet, the binding per atom of 12 clusters of four against free atoms moved by at most 0.09 eV (2%). Heaped less flat moved by at most 0.11 eV (10% of its mean size), but for one case whose new search missed the lowest heap, by 2.0 eV.", "doubts": ["Some of these results are doubtful; see the notes after them."], "energies_eV": {"binding per atom, against lone adatoms": {"r²SCAN+rVV10": -0.23, "RPBE": -0.18, "PBEsol": -0.21}, "binding of the last atom, against a lone adatom": {"r²SCAN+rVV10": -0.46, "RPBE": -0.36, "PBEsol": -0.41}, "energy per atom over the bulk metal": {"r²SCAN+rVV10": 1.78, "RPBE": 1.81, "PBEsol": 1.81}, "binding per atom, against free atoms": {"r²SCAN+rVV10": 4.98, "RPBE": 4.57, "PBEsol": 5.89}}, "agreement_on_the_sign": {"binding per atom, against lone adatoms": "all 3 methods agree"}, "forms_not_found": {"heaped": "Of the heaped structures that r²SCAN+rVV10 followed, 1 became flat and 1 reacted with the surface."}, "reacted_over_the_lowest_intact_in_r²SCAN+rVV10_eV": -2.08, "structures_in_r²SCAN+rVV10": {"surface_cell_ang": [[10.79, 0.0], [-5.39, 9.34]], "flat": {"shape": "a line", "raised_atoms": 0, "distances_between_neighbours_ang": [2.89], "each_atom's_nearest_in_the_slab_ang": ["Ru 2.41, Ru 2.41, Ru 2.54, H 2.75, H 2.75", "H 2.05, H 2.05, H 2.18, Ru 2.33, Ru 2.56, Ru 2.56"], "heights_over_the_clean_slab's_highest_atom_but_H_ang": [1.98, 1.97], "largest_move_of_a_slab_atom_but_H_ang": 0.13, "bader_charge_e": 1.8, "atoms'_Hirshfeld_moments_muB": [0.0, 0.0], "moment_of_the_cell_muB": 0.0, "work_function_eV": 3.54, "binding_within_the_cluster_lifted_off_and_frozen_eV": 1.66, "binding_of_that_frozen_cluster_to_the_slab_eV": 8.31, "distance_to_its_periodic_image_ang": 8.4, "atoms_from_its_middle_ang": ["Nb 1.25 -0.72 0.00", "Nb -1.25 0.72 0.00"], "nearest_slab_atoms_ang": ["H -0.23 2.41 -0.58", "H -2.20 -1.00 -0.58", "H -2.99 1.73 -0.85", "Ru -0.15 0.09 -1.96", "Ru 1.15 -2.27 -1.85", "Ru 2.54 0.14 -1.85", "Ru -2.90 0.07 -1.85", "Ru -1.51 2.47 -1.85", "H 3.86 -0.70 -0.86", "H 2.54 -3.00 -0.86", "H -0.18 -3.01 -0.84", "H 2.51 1.66 -0.84", "H 1.27 -0.73 -3.04"]}, "reacted": {"shape": "a line", "distances_between_neighbours_ang": [2.77], "each_atom's_nearest_in_the_slab_ang": ["H 1.95, H 1.95, H 2.03, Ru 2.42, Ru 2.43", "H 1.92, H 1.96, H 2.12, H 2.21, Ru 2.28"], "heights_over_the_clean_slab's_highest_atom_but_H_ang": [1.99, 1.95], "slab_bonds_parted": {"H–Ru": 8}, "largest_move_of_a_slab_atom_but_H_ang": 0.16, "bader_charge_e": 2.62, "atoms'_Hirshfeld_moments_muB": [0.0, 0.0], "moment_of_the_cell_muB": 0.0, "work_function_eV": 4.03, "distance_to_its_periodic_image_ang": 8.1, "atoms_from_its_middle_ang": ["Nb 0.87 1.08 0.02", "Nb -0.87 -1.08 -0.02"], "nearest_slab_atoms_ang": ["H 0.87 -0.74 0.72", "H -0.74 0.59 1.01", "H 2.63 2.07 -0.15", "H -2.90 -1.20 -0.63", "H -1.06 -3.12 -0.84", "Ru -1.03 0.06 -2.00", "Ru 0.27 2.32 -1.97", "Ru 1.70 -0.08 -1.96", "Ru 0.34 -2.42 -1.93", "Ru -2.43 -2.39 -1.87", "H 0.29 3.77 -0.88", "H 3.00 -0.83 -0.91", "Ru 2.97 2.26 -1.82", "H 1.64 -3.13 -0.89"]}}, "lone_adatom": {"binding_against_the_free_atom_eV": {"r²SCAN+rVV10": 5.22, "RPBE": 4.75, "PBEsol": 6.1}, "in_r²SCAN+rVV10": {"each_atom's_nearest_in_the_slab_ang": ["H 2.06, H 2.06, H 2.12, Ru 2.24, Ru 2.50, Ru 2.50"], "heights_over_the_clean_slab's_highest_atom_but_H_ang": [1.8], "largest_move_of_a_slab_atom_but_H_ang": 0.12, "bader_charge_e": 1.13, "atoms'_Hirshfeld_moments_muB": [0.0], "moment_of_the_cell_muB": 0.0, "work_function_eV": 4.01}}, "free_atom's_unpaired_electrons": {"r²SCAN+rVV10": 5.0, "RPBE": 5.0, "PBEsol": 5.0}, "bulk_metal_cohesive_energy_eV": {"r²SCAN+rVV10": 6.76, "RPBE": 6.39, "PBEsol": 7.7}, "clean_slab_in_r²SCAN+rVV10": {"work_function_eV": 5.06}, "notes_on_the_results": {"doubts": ["With 1 and 2 Nb a reacted structure lies lower in r²SCAN+rVV10, so the intact ones that the energies use are only metastable.", "The program questioned the state or energy of the free atom in PBEsol (fractionally_occupied_shell)."]}, "run_times": ["relaxations with a learned potential, and not DFT, 4 runs (81 to 82 atoms): 1 to 28 s each on one shared H100.", "search for a cluster's structures on the learned potential PET-MAD-S v1.6.0, 2 runs (81 to 82 atoms): 333 to 489 s each on 8 vCPUs (AMD EPYC, Intel Xeon).", "search for a cluster's structures on the learned potential PET-OMat-S v1.0.0, 2 runs (81 to 82 atoms): 156 to 323 s each on 8 vCPUs (AMD EPYC, Intel Xeon).", "r²SCAN+rVV10 points of a first look at a cluster (first steps chosen on PET-MAD-S v1.6.0, corrected to them), in the DFT code, 7 runs (81 to 82 atoms): 18 to 24 s each on one H100.", "r²SCAN+rVV10 points of a first look at a cluster (first steps chosen on PET-OMat-S v1.0.0, corrected to them), in the DFT code, 9 runs (81 to 82 atoms): 17 to 40 s each on one H100.", "r²SCAN+rVV10 points of a first look at a cluster, in the DFT code, 10 runs (81 to 82 atoms): 10 to 15 s each on one H100.", "r²SCAN+rVV10 points that relax a cluster (first steps chosen on PET-MAD-S v1.6.0, corrected to them), in the DFT code, 2 runs (82 atoms): 15 to 65 s each on one H100.", "r²SCAN+rVV10 points that relax a cluster, with the search for lower states (first steps chosen on PET-MAD-S v1.6.0, corrected to them), in the DFT code (82 atoms): 63 s on one H100.", "r²SCAN+rVV10 points that relax a cluster, with the search for lower states (first steps chosen on PET-OMat-S v1.0.0, corrected to them), in the DFT code, 2 runs (82 atoms): 52 to 59 s each on one H100.", "RPBE points that relax a cluster, with the search for lower states (first steps chosen on PET-MAD-S v1.6.0, corrected to them), in the DFT code (82 atoms): 38 s on one H100.", "PBEsol points that relax a cluster, with the search for lower states (first steps chosen on PET-MAD-S v1.6.0, corrected to them), in the DFT code (82 atoms): 33 s on one H100.", "r²SCAN+rVV10 single points of a cluster lifted off its slab, with the search for lower states, in the DFT code (2 atoms): 15 s on one H100.", "r²SCAN+rVV10 relaxation of a clean slab (80 atoms): 507 s on 16 vCPUs (AMD EPYC).", "test of whether clusters break a slab's bonds, on the learned potential PET-MAD-S v1.6.0 (84 atoms): 232 s on 4 vCPUs (AMD EPYC).", "test of whether clusters break a slab's bonds, on the learned potential PET-OMat-S v1.0.0 (84 atoms): 137 s on 4 vCPUs (AMD EPYC).", "drawing of a cluster's random starts, 14 runs (81 to 86 atoms): 3 to 4 s each on 4 vCPUs (AMD EPYC, Intel Xeon).", "r²SCAN+rVV10 points that relax a cluster, with the search for lower states, in the DFT code, 4 runs (81 atoms): 44 to 48 s each on one H100.", "RPBE relaxation of a clean slab, 2 runs (80 atoms): 26 to 483 s each on 16 vCPUs (AMD EPYC).", "RPBE points that relax a cluster, with the search for lower states, in the DFT code, 2 runs (81 atoms): 26 to 27 s each on one H100.", "PBEsol relaxation of a clean slab, 2 runs (80 atoms): 29 to 568 s each on 16 vCPUs (AMD EPYC).", "PBEsol points that relax a cluster, with the search for lower states, in the DFT code, 2 runs (81 atoms): 26 s each on one H100.", "r²SCAN+rVV10 single point of a clean slab, with the search for lower states, in the DFT code (80 atoms): 492 s on 16 vCPUs (AMD EPYC).", "r²SCAN+rVV10 states of a free atom in the DFT code (1 atoms): 89 s on 8 vCPUs (AMD EPYC).", "r²SCAN+rVV10 relaxation of a bulk metal in the DFT code (1 atoms): 17 s on 8 vCPUs (AMD EPYC).", "RPBE single point of a clean slab, with the search for lower states, in the DFT code (80 atoms): 256 s on 16 vCPUs (AMD EPYC).", "RPBE states of a free atom in the DFT code (1 atoms): 28 s on 8 vCPUs (AMD EPYC).", "RPBE relaxation of a bulk metal in the DFT code (1 atoms): 11 s on 8 vCPUs (AMD EPYC).", "PBEsol single point of a clean slab, with the search for lower states, in the DFT code (80 atoms): 253 s on 16 vCPUs (AMD EPYC).", "PBEsol states of a free atom in the DFT code (1 atoms): 17 s on 8 vCPUs (AMD EPYC).", "PBEsol relaxation of a bulk metal in the DFT code (1 atoms): 14 s on 8 vCPUs (AMD EPYC)."]}